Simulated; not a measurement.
{"formula": "CrAsS", "space_group": "Pca2_1", "property": "effective masses", "method": {"name": "r²SCAN without spin–orbit coupling or phonons, as the bare bands' conductivity masses, averaged over each edge's carriers at 300 K", "program": "The DFT code and BoltzTraP2 26.3.1", "known_error": "We have no test on magnets, whose masses depend strongly on the functional."}, "notes": ["A carrier's mass is the harmonic mean over directions.", "The distance to the next band is the least at one k-point, among the states within 0.1 eV of the edge.", "A density-of-states mass is that of one band with both spins which would hold as many carriers.", "The moments are held in their order, which a real crystal may have lost at 300 K. Another order, even of nearly the same energy, can halve or double a heavy mass.", "Coordinates of k are in the reciprocal axes of the conventional cell.", "The remaining notes are on the crystal's structure and ground state.", "r²SCAN can choose the wrong magnetic order, or give one to a crystal that really has none."], "caution": "The crystal's structure or ground state is in some doubt; see the notes after the results.", "structure": {"cell": {"a": 5.943, "b": 5.96, "c": 5.939}, "sites": [["Cr", "4a", 0.0067, 0.2388, 0], ["As", "4a", 0.1146, 0.6366, 0.111], ["S", "4a", 0.1088, 0.1387, 0.3884]], "relaxed_in": "r²SCAN", "starting_structure": "a guess, made by putting other elements into a known structure and scaling its cell"}, "values": {"electron_mass_mₑ": 1.1, "electron_masses_by_direction_mₑ": {"along c": 0.92, "along a": 1.2, "along b": 1.3}, "electron_density_of_states_mass_mₑ": 1.6, "effective_density_of_conduction_states_at_300_K_per_cm3": 5.3e+19, "conduction_bottom_at": "near k = (0.43, 0.47, 0.43)", "distance_to_the_next_conduction_band_of_its_spin_eV": 0.0, "distance_to_the_conduction_bottom_of_the_other_spin_eV": 0.23, "hole_mass_mₑ": 0.8, "hole_masses_by_direction_mₑ": {"along a": 0.61, "along c": 0.88, "along b": 1.0}, "hole_density_of_states_mass_mₑ": 2.0, "effective_density_of_valence_states_at_300_K_per_cm3": 7e+19, "valence_top_at": "near k = (0.36, 0.34, 0)", "distance_to_the_next_valence_band_of_its_spin_eV": 0.02, "distance_to_the_valence_top_of_the_other_spin_eV": 0.1}, "ground_state": {"method": "r²SCAN", "program": "dft", "energy_above_hull_meV_per_atom": 55, "magnetic_order": "ferromagnetic"}, "notes_on_the_results": {"notes": ["The remaining notes are on the crystal's structure and ground state.", "Without a U, the gap in r²SCAN of a compound with moments on an open d shell can be several times too narrow."]}, "run_times": {"this_property": ["r²SCAN single point with band energies, 7 runs (12 atoms, 200 k-points, spin-polarised): from 14 s (bands at 2 k-points) to 54 s (bands at 320 k-points) on 16 vCPUs (AMD EPYC), summing to 4.2 min.", "BoltzTraP2, band interpolation and Boltzmann transport (12 atoms, 16 bands, 776 irreducible k-points): 45 s on 4 vCPUs (AMD EPYC).", "Together these used 69 vCPU-minutes."]}}